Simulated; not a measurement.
{"formula": "Cu15Zn", "space_group": "P4/mmm", "property": "plasma frequency and Fermi velocity", "method": {"name": "r²SCAN", "program": "The DFT code and BoltzTraP2 26.3.1", "known_error": "In our tests on 28 metals, its plasma frequencies missed the measured ones by 13% in the median and were mostly too high, most of all in the magnets Fe and FeSn, at 1.7 and 2.6 times the measured."}, "notes": ["BoltzTraP2 interpolated the bands from 1805 irreducible k-points. The sums over the Fermi surface are at 300 K, without spin–orbit coupling. The plasma frequency is Drude's, unscreened. All electrons are taken to have one mean free path λ, which isn't calculated. Correlations that make electrons heavier are left out."], "values": {"plasma_frequency_eV": 8.37, "rms_fermi_velocity_1e5_m_per_s": 10.4, "resistivity_times_mean_free_path_1e-16_ohm_m2": 7.56, "lowest_plasma_frequency_eV": 8.32, "highest_plasma_frequency_eV": 8.48, "resistivity_times_mean_free_path_along_best_axis_1e-16_ohm_m2": 7.55, "resistivity_times_mean_free_path_along_worst_axis_1e-16_ohm_m2": 7.56}, "structure": {"cell": {"a": 3.588, "c": 14.367}, "sites": [["Cu", "1a", 0, 0, 0], ["Cu", "1b", 0, 0, 0.5], ["Cu", "1c", 0.5, 0.5, 0], ["Cu", "2g", 0, 0, 0.2481], ["Cu", "2h", 0.5, 0.5, 0.2475], ["Cu", "4i", 0, 0.5, 0.1239], ["Cu", "4i", 0, 0.5, 0.3721], ["Zn", "1d", 0.5, 0.5, 0.5]], "relaxed_in": "r²SCAN", "starting_structure": "a guess, made by putting other elements into another crystal's structure, and relaxing or resizing it with learned potentials"}, "ground_state": {"method": "r²SCAN", "program": "dft", "energy_above_hull_meV_per_atom": 1, "magnetic_order": "none"}, "notes_on_the_results": {"notes": ["The plasma frequency is 8.32 eV in the ab plane and 8.48 along c, with a root mean square of 8.37. On their own k-mesh, these sums have 0.29 states per eV and atom at the Fermi level.", "The resistivity times λ is 7.56 × 10⁻¹⁶ Ω m² in the ab plane and 7.55 along c, with a harmonic mean of 7.56.", "The remaining notes are on the crystal's structure and ground state.", "An estimate puts this formula's other structure higher. It rests on a stored DFT result in the DFT code's r²SCAN+rVV10, shifted by a fit to the scale of the DFT code's r²SCAN. Only the shift depends on a structure that a learned potential relaxed."]}, "run_times": {"this_property": ["r²SCAN single point with band energies, 13 runs (16 atoms, 256 k-points): from 11 s (bands at 56 k-points) to 66 s (bands at 451 k-points) on 16 vCPUs (Intel Xeon), summing to 9.2 min.", "BoltzTraP2, band interpolation and Boltzmann transport, 5 runs (16 atoms, 11 bands): from 16 s (56 irreducible k-points) to 31 s (1,805 irreducible k-points) on 4 vCPUs (AMD EPYC), summing to 1.7 min.", "Together these used 2.6 vCPU-hours."]}}